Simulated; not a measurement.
{"material": "Pmmn Ag₃Sn(001) on P-3m1 Sm₂O₂S(01-11)", "family": "metals on semiconductors and insulators", "design": {"substrate": "Sm2O2S", "film": "Ag3Sn", "fit": 1}, "method": "One abrupt interface between two stoichiometric slabs in vacuum, at 0 K, with the film strained to the substrate. Indices are on the axes of each space group's standard setting. Each crystal was relaxed beforehand in r²SCAN+rVV10 in VASP. The learned potential PET-MAD ranked its faces and endings, and with D3 chose the arrangement, and but for magnetic metals and some other magnets set the film's thinning and inner displacements and each slab's far face, which DFT holds as they are. r²SCAN+rVV10 in our DFT code (PAW, 480 eV, dipole correction) relaxed up to 6 Å on each side of the interface, and the same atoms of each slab alone, for up to three pairs of endings. The values are those of the pair with the highest work of separation less the cost of its two cuts, which is the potential's less what the bare slabs gain in DFT. Band edges are those of the unstrained bulk crystals in HSE06, plus any spin–orbit shift from r²SCAN in VASP, lined up by the atoms' potentials in each slab's middle, and followed to the interface along any field there.", "check_against_measurements": {"summary": "The barriers were compared with published measurements on 249 pairs, whatever face was measured and with a pair's two barriers related by its measured gap, and were 0.45 eV off for electrons and 0.53 for holes (root mean square), with the largest misses on wide gaps. Their differences between two substrates under one metal beat predicting none, though for electrons only narrowly without the gaps of over 5 eV, but those between two metals on one substrate didn't: they were 0.44 eV off against 0.38, though 70% of those measured at 0.2 eV or more had the right sign. The works were compared with those of 62 pairs, mostly from liquid drops on ceramics or glass and then raised by 28% (the median by which the solid metals' calculated surface energies exceed their liquids' measured surface tensions), and were 0.76 J/m² too high on average, most of all on nitrides, SiC and diamond, and their differences were worse than predicting none (1.04 against 0.54 J/m²). The dipole is unchecked. Where two metals' barriers were calculated to differ by 0.65 eV or more, the measured difference was typically a third of that, so a ranking of metals is the calculation's, and may not hold in real contacts. The 25 electron barriers that were calculated at 0.6 eV or less, with 1.5 eV or more for holes, were 0.5 eV too low on average. About a fifth of the library was added after this comparison: most of its magnets, ordered alloys and semimetals, every crystal of over 24 atoms, and those with Pr, Nd or a noble gas. Eleven electron barriers with those metals, seven of them Cr's, were then 0.77 eV off, or 0.43 without Cr on BN, which was 2.2 eV too low. Three more were stopped unfinished.", "properties": {"electron barrier": {"bar": "missed, with an error in a change of substrate of 0.63 eV, against a bar of 0.40 and 1.31 for predicting no change", "least_change_taken_as_resolved": "0.65 eV"}, "hole barrier": {"bar": "missed, with an error in a change of substrate of 0.80 eV, against a bar of 0.40 and 1.71 for predicting no change", "least_change_taken_as_resolved": "0.8 eV"}}, "failed": {"a barrier's change between two metals on one substrate": "an error of 0.44 eV, against a bar of 0.40 and 0.38 for predicting no change", "work of separation": "an error in a change of 1.04 J/m², against a bar of 0.45 and 0.54 for predicting no change"}}, "known_limit": "Against measurements of liquid metals on crystals with a gap, this method's works of separation did worse than predicting no change. They are those of ideal, clean faces, and can be many times the measured ones, above all on diamond, SiC and nitrides. Where our DFT code holds a lanthanide's 4f shell in the core, it uses pslibrary's PAW files with an added f projector. That projector was set by agreement with VASP, so a repeat in VASP isn't wholly independent.", "warnings": ["The 4f electrons of Sm are held in the core, as for a trivalent atom, by pslibrary's PAW files with an added f projector that was set by agreement with VASP.", "Nothing tests how far the two crystals would react in time, or whether this interface could be grown. Other faces, endings or oxygen contents can give very different values."], "substrate": {"formula": "Sm2O2S", "space_group": "P-3m1", "lattice_lengths_A": [3.892, 3.892, 6.72], "face": "(01-11)", "cells_in_the_ending": 1, "outer_planes_before_relaxing": "O, SmS at 0.8 Å, Sm at 1.0 Å, O at 1.8 Å", "on_the_relaxed_bare_face": "each element's outermost atom lies at a depth of 0.0 Å for O, 0.6 Å for Sm and 0.6 Å for S", "hse06_gap_eV": 3.93, "r2scan_rvv10_gap_without_spin_orbit_coupling_eV": 3.23, "spin_orbit_coupling_included": true, "bare_ionisation_energy_eV": 5.82, "bare_electron_affinity_eV": 1.89}, "film": {"formula": "Ag3Sn", "space_group": "Pmmn", "lattice_lengths_A": [4.764, 6.022, 5.165], "face": "(001)", "cells_in_the_ending": 1, "outer_planes_before_relaxing": "AgSn, Ag₂ at 0.9 Å, Ag₂ at 2.6 Å", "on_the_relaxed_bare_face": "each element's outermost atom lies at a depth of 0.0 Å for Sn and 0.3 Å for Ag", "note": "The lattice lengths are the unstrained crystal's, and the bare levels the strained film's.", "bare_work_function_eV": 4.36}, "fit": "2 cells of Ag₃Sn(001) on 2 of Sm₂O₂S(01-11), with [1-10] along [1-213], in 58.5 Å² and 108 atoms; the film is strained by +2.1% and −0.1% in the plane and −1.2% along its normal", "values": {"electron_barrier_eV": 1.49, "hole_barrier_eV": 2.45, "work_of_separation_J_per_m2": 0.7, "shortest_distance_across_A": 2.15, "interface_dipole_eV": 0.98}, "standard_errors": {}, "definitions": {"electron_barrier_eV": "The substrate's conduction edge less the Fermi level.", "hole_barrier_eV": "The Fermi level less the substrate's valence edge.", "work_of_separation_J_per_m2": "The energy to part the interface into two relaxed slabs, with the film still strained.", "shortest_distance_across_A": "The shortest distance between an atom of the substrate and one of the film.", "interface_dipole_eV": "How far joining raises the film's levels against the substrate's, from where a common vacuum level puts them."}, "search": ["the learned potential PET-MAD, with D3's dispersion, relaxed 32 placings, and has a work of separation of 0.73 J/m² for this one", "Sm₂O₂S ends, before relaxing and in one cell of its face, in O, SmS at 0.8 Å, Sm at 1.0 Å, O at 1.8 Å", "Ag₃Sn ends, before relaxing and in one cell of its face, in AgSn, Ag₂ at 0.9 Å, Ag₂ at 2.6 Å", "the potential has no spin, and was given Y in place of Sm"], "other_endings": [], "bonding": "shortest distance across 2.15 Å (Sn–O, the film's atom first); contacts within 1.17 times their covalent radii and 0.7 Å of both atoms' shortest: Sn–O 1.7 per nm² at 2.15 Å, Ag–Sm 6.8 per nm² at 3.24–3.81 Å", "structure": {"cell_A": [[-1.946, 7.518, 0.0], [-7.784, 0.0, 0.0], [0.0, 0.0, 44.8]], "symbols": "O Sm S Sm O O Sm S Sm O O Sm S Sm O O Sm S Sm O O Sm S Sm O O Sm S Sm O O Sm S Sm O O Sm S Sm O O Sm S Sm O O Sm S Sm O O Sm S Sm O O Sm S Sm O Sn Ag Ag Ag Ag Ag Ag Sn Sn Ag Ag Ag Ag Ag Ag Sn Sn Ag Ag Ag Ag Ag Ag Sn Sn Ag Ag Ag Ag Ag Ag Sn Sn Ag Ag Ag Ag Ag Ag Sn Sn Ag Ag Ag Ag Ag Ag Sn", "substrate_atoms": 60, "positions_from_the_learned_potential_A": [[-7.78, 3.27, 6.58], [-1.95, 2.3, 7.12], [-1.94, 7.44, 7.12], [-7.78, 5.28, 7.51], [-1.95, 4.32, 8.19], [-1.94, 1.73, 9.28], [-7.78, 0.71, 9.93], [-7.79, 6.01, 10.16], [-1.94, 3.78, 10.33], [-7.78, 2.79, 10.98], [-7.78, 0.25, 12.13], [-7.78, 6.73, 12.87], [-1.95, 4.53, 13.02], [-7.78, 2.34, 13.18], [-1.95, 1.3, 13.91], [-7.78, 6.26, 15.14], [-1.95, 5.21, 15.88], [-7.78, 3.02, 16.04], [-1.95, 0.83, 16.19], [-1.95, 7.3, 16.93], [-1.95, 4.75, 18.08], [-7.78, 3.76, 18.74], [-1.95, 1.55, 18.94], [-1.95, 6.83, 19.08], [-7.79, 5.83, 19.76], [-7.73, 3.23, 20.92], [-1.95, 2.34, 21.59], [-3.9, 0.09, 21.9], [-7.79, 5.32, 21.91], [-1.94, 4.4, 22.35], [-3.89, 3.27, 6.58], [-5.84, 2.3, 7.12], [-5.84, 7.44, 7.12], [-3.89, 5.28, 7.51], [-5.84, 4.32, 8.19], [-5.84, 1.73, 9.28], [-3.89, 0.71, 9.93], [-3.89, 6.01, 10.16], [-5.84, 3.78, 10.33], [-3.89, 2.79, 10.98], [-3.89, 0.25, 12.13], [-3.89, 6.73, 12.87], [-5.84, 4.53, 13.02], [-3.89, 2.34, 13.18], [-5.84, 1.3, 13.91], [-3.89, 6.26, 15.14], [-5.84, 5.21, 15.88], [-3.89, 3.02, 16.04], [-5.84, 0.83, 16.19], [-5.84, 7.3, 16.93], [-5.84, 4.75, 18.09], [-3.9, 3.76, 18.74], [-5.84, 1.53, 18.94], [-5.84, 6.84, 19.11], [-3.89, 5.84, 19.77], [-3.92, 3.25, 20.91], [-5.81, 2.25, 21.6], [-7.79, 0.11, 21.86], [-3.86, 5.34, 21.93], [-5.82, 4.36, 22.49], [-1.84, 4.36, 38.22], [-4.27, 6.23, 37.97], [-9.34, 7.15, 37.36], [-2.12, 1.56, 37.36], [-3.03, 5.27, 35.61], [-5.52, 7.2, 35.61], [-8.17, 6.23, 34.83], [-0.87, 0.59, 34.81], [-1.84, 4.35, 33.05], [-4.27, 6.23, 33.05], [-9.38, 7.17, 32.22], [-2.09, 1.53, 32.22], [-3.06, 5.29, 30.54], [-5.49, 7.17, 30.54], [-8.17, 6.23, 29.71], [-0.87, 0.59, 29.7], [-1.84, 4.36, 27.85], [-4.29, 6.26, 27.94], [-9.44, 7.23, 27.21], [-2.08, 1.53, 27.16], [-3.13, 5.37, 25.35], [-5.43, 7.17, 25.19], [-8.15, 6.25, 24.94], [-0.78, 0.58, 24.51], [-4.76, 0.6, 38.22], [-7.19, 2.47, 37.97], [-4.48, 3.39, 37.36], [-6.98, 5.32, 37.36], [-5.95, 1.51, 35.61], [-8.44, 3.44, 35.61], [-3.3, 2.47, 34.83], [-5.73, 4.35, 34.81], [-4.76, 0.59, 33.05], [-7.19, 2.47, 33.05], [-4.51, 3.42, 32.22], [-6.95, 5.29, 32.22], [-5.98, 1.53, 30.54], [-8.41, 3.42, 30.54], [-3.3, 2.47, 29.71], [-5.73, 4.35, 29.7], [-4.75, 0.58, 27.84], [-7.21, 2.48, 27.95], [-4.51, 3.41, 27.23], [-6.9, 5.25, 27.23], [-5.98, 1.57, 25.34], [-8.39, 3.38, 25.3], [-3.31, 2.5, 24.77], [-5.74, 4.33, 24.66]], "relaxed_positions_A": [[-7.78, 3.27, 6.58], [-1.95, 2.3, 7.12], [-1.94, 7.44, 7.12], [-7.78, 5.28, 7.51], [-1.95, 4.32, 8.19], [-1.94, 1.73, 9.28], [-7.78, 0.71, 9.93], [-7.79, 6.01, 10.16], [-1.94, 3.78, 10.33], [-7.78, 2.79, 10.98], [-7.78, 0.25, 12.13], [-7.78, 6.73, 12.87], [-1.95, 4.53, 13.02], [-7.78, 2.34, 13.18], [-1.95, 1.3, 13.91], [-7.78, 6.26, 15.14], [-1.95, 5.21, 15.88], [-7.78, 3.02, 16.04], [-1.95, 0.83, 16.19], [-1.95, 7.3, 16.93], [-1.95, 4.74, 18.14], [-7.78, 3.7, 18.87], [-1.94, 1.52, 19.05], [-1.95, 6.83, 19.2], [-7.79, 5.79, 19.92], [-7.73, 3.2, 21.12], [-1.95, 2.23, 21.84], [-3.88, 0.01, 22.08], [-7.8, 5.3, 22.17], [-1.95, 4.31, 22.65], [-3.89, 3.27, 6.58], [-5.84, 2.3, 7.12], [-5.84, 7.44, 7.12], [-3.89, 5.28, 7.51], [-5.84, 4.32, 8.19], [-5.84, 1.73, 9.28], [-3.89, 0.71, 9.93], [-3.89, 6.01, 10.16], [-5.84, 3.78, 10.33], [-3.89, 2.79, 10.98], [-3.89, 0.25, 12.13], [-3.89, 6.73, 12.87], [-5.84, 4.53, 13.02], [-3.89, 2.34, 13.18], [-5.84, 1.3, 13.91], [-3.89, 6.26, 15.14], [-5.84, 5.21, 15.88], [-3.89, 3.02, 16.04], [-5.84, 0.83, 16.19], [-5.84, 7.3, 16.93], [-5.84, 4.75, 18.15], [-3.9, 3.7, 18.87], [-5.84, 1.5, 19.05], [-5.84, 6.84, 19.22], [-3.89, 5.79, 19.92], [-3.94, 3.21, 21.11], [-5.82, 2.15, 21.88], [-7.79, 0.03, 22.07], [-3.86, 5.32, 22.17], [-5.83, 4.27, 22.84], [-1.83, 4.35, 38.59], [-4.26, 6.23, 38.34], [-9.34, 7.14, 37.73], [-2.11, 1.56, 37.73], [-3.02, 5.27, 35.98], [-5.51, 7.19, 35.98], [-8.16, 6.23, 35.2], [-0.86, 0.59, 35.18], [-1.83, 4.35, 33.42], [-4.27, 6.23, 33.42], [-9.37, 7.17, 32.59], [-2.08, 1.53, 32.59], [-3.05, 5.29, 30.91], [-5.48, 7.17, 30.91], [-8.16, 6.23, 30.08], [-0.86, 0.59, 30.07], [-1.84, 4.36, 28.14], [-4.27, 6.25, 28.3], [-9.44, 7.23, 27.52], [-2.08, 1.52, 27.48], [-3.14, 5.35, 25.69], [-5.44, 7.18, 25.58], [-8.13, 6.21, 25.26], [-0.76, 0.56, 24.86], [-4.75, 0.6, 38.59], [-7.18, 2.47, 38.34], [-4.47, 3.38, 37.73], [-6.97, 5.32, 37.73], [-5.94, 1.51, 35.98], [-8.43, 3.43, 35.98], [-3.29, 2.47, 35.2], [-5.73, 4.35, 35.18], [-4.75, 0.59, 33.42], [-7.18, 2.47, 33.42], [-4.51, 3.41, 32.59], [-6.94, 5.29, 32.59], [-5.97, 1.53, 30.91], [-8.4, 3.41, 30.91], [-3.29, 2.47, 30.08], [-5.73, 4.35, 30.07], [-4.75, 0.58, 28.17], [-7.19, 2.46, 28.28], [-4.52, 3.42, 27.56], [-6.89, 5.25, 27.59], [-5.95, 1.54, 25.64], [-8.4, 3.36, 25.65], [-3.32, 2.5, 25.09], [-5.76, 4.31, 24.98]], "largest_force_eV_per_A": 0.022}, "run_times": ["structure search with the learned potential PET-MAD and D3 (108 atoms): 140 s on 16 vCPUs (AMD EPYC).", "r²SCAN+rVV10 potentials and edges of a bulk crystal in our DFT code (5 atoms): 7 s on 16 vCPUs (AMD EPYC).", "HSE06 band edges of a bulk crystal in our DFT code (5 atoms): 22 s on 16 vCPUs (AMD EPYC).", "r²SCAN+rVV10 relaxation of a slab in our DFT code, 3 runs (48 to 108 atoms): 67 to 350 s each on 16 vCPUs (AMD EPYC, Intel Xeon).", "r²SCAN+rVV10 single point of a slab in our DFT code, 3 runs (48 to 108 atoms): 27 to 455 s each on 16 vCPUs (AMD EPYC, Intel Xeon)."]}